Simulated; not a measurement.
{"material": "amorphous Si₅₃Sr₄₂La₅ oxide", "family": "silicate, aluminate and oxynitride glasses", "design": {"Al": 0, "Mg": 0, "Sr": 42, "La": 5, "Y": 0, "Sc": 0, "Ta": 0, "Ti": 0, "nitrogen": 0}, "nominal_atomic_percent": {"Si": 20.74, "Sr": 16.44, "La": 1.96, "O": 60.86}, "method": "One small cell of this glass, which a learned potential quenched from the melt. r²SCAN in the DFT code relaxed the atoms without spin, in a cell whose volume the potential had set, and HSE06 was run on the result. A gap lies between a cell's highest filled and lowest empty levels at Γ, so tail and defect states count. The formation energy is from the elements' crystals and O₂ and N₂ molecules, with no correction. The quench is many orders of magnitude faster than any real melt's, and the glass has no hydrogen or pores, so a deposited film may be denser or lighter. This composition may crystallise or unmix when it is really melted.", "check_against_measurements": "None of these values has been checked against measurements.", "atoms_in_the_cell": {"La": 2, "O": 48, "Si": 16, "Sr": 13}, "shows_crystalline_order": false, "formation_energy_ev_per_atom": -3.183, "r2scan_gap_ev": 4.435, "hse06_gap_ev": 5.494, "relaxation": {"converged": true, "steps": 7, "energy_change_ev": -0.071, "largest_force_left_ev_per_angstrom": 0.024}, "structure_from_the_learned_potential": {"cubic_cell_side_angstrom": 10.627, "positions_angstrom": {"La": [[2.689, 8.298, 3.806], [0.402, 5.894, 8.929]], "O": [[9.821, 8.597, 1.365], [7.444, 0.274, 0.757], [1.434, 4.356, 7.437], [1.088, 8.126, 8.582], [7.634, 9.761, 6.665], [3.26, 8.503, 1.505], [9.739, 3.093, 6.473], [7.503, 1.596, 2.999], [8.973, 10.57, 8.803], [4.379, 6.504, 3.827], [3.275, 8.018, 6.923], [5.155, 9.925, 0.495], [2.628, 0.226, 0.288], [3.959, 1.224, 3.448], [1.861, 5.719, 0.212], [2.807, 3.635, 1.552], [7.12, 2.48, 6.076], [9.823, 3.911, 9.469], [4.17, 5.057, 9.095], [6.827, 5.478, 9.075], [9.0, 6.631, 10.006], [5.489, 3.29, 7.806], [7.281, 8.217, 8.717], [8.734, 2.557, 0.699], [0.683, 1.976, 10.548], [6.667, 5.009, 3.182], [4.781, 9.606, 4.526], [0.079, 10.304, 6.095], [9.784, 0.572, 2.005], [0.936, 9.701, 3.072], [1.518, 1.944, 6.522], [4.754, 1.171, 6.136], [6.434, 0.115, 8.925], [9.669, 5.801, 4.088], [0.119, 4.096, 1.383], [2.172, 10.357, 7.832], [1.045, 4.087, 4.9], [8.771, 6.405, 7.393], [2.557, 10.576, 5.233], [6.172, 7.215, 1.912], [6.874, 7.301, 4.473], [1.485, 5.676, 2.85], [8.904, 9.442, 3.74], [3.484, 8.728, 9.508], [5.584, 5.803, 6.869], [1.257, 6.786, 5.12], [5.41, 1.939, 0.051], [4.845, 3.606, 5.171]], "Si": [[1.49, 0.313, 6.434], [0.612, 5.563, 4.257], [7.968, 6.688, 8.785], [10.026, 9.607, 2.585], [5.535, 2.637, 6.228], [2.525, 8.738, 8.133], [7.677, 9.804, 8.277], [10.213, 3.105, 0.159], [3.551, 9.561, 0.331], [0.685, 3.365, 6.387], [8.34, 1.312, 1.674], [6.065, 0.503, 10.484], [5.965, 6.47, 3.38], [1.648, 4.763, 1.486], [4.091, 0.422, 4.823], [5.494, 4.941, 8.213]], "Sr": [[1.783, 1.38, 2.265], [3.339, 5.404, 5.946], [9.577, 8.137, 5.717], [3.189, 2.632, 9.712], [0.228, 10.044, 10.098], [8.684, 6.437, 1.792], [5.315, 3.049, 2.676], [8.739, 0.932, 5.204], [7.761, 4.903, 5.438], [5.683, 8.219, 6.388], [8.162, 2.451, 8.407], [4.264, 6.56, 0.343], [6.514, 9.467, 2.808]]}}, "structure_relaxed_by_dft": {"cubic_cell_side_angstrom": 10.627, "positions_angstrom": {"La": [[2.673, 8.304, 3.827], [0.415, 5.905, 8.89]], "O": [[9.748, 8.617, 1.379], [7.448, 0.287, 0.772], [1.434, 4.383, 7.38], [1.102, 8.14, 8.601], [7.61, 9.745, 6.675], [3.26, 8.524, 1.521], [9.73, 3.118, 6.448], [7.515, 1.652, 2.995], [8.964, 10.566, 8.802], [4.402, 6.57, 3.857], [3.273, 8.018, 6.937], [5.162, 9.93, 0.525], [2.652, 0.26, 0.323], [3.971, 1.222, 3.46], [1.841, 5.679, 0.184], [2.829, 3.645, 1.57], [7.127, 2.481, 6.109], [9.894, 3.879, 9.461], [4.213, 5.033, 9.181], [6.861, 5.441, 9.053], [9.023, 6.61, 9.976], [5.462, 3.29, 7.808], [7.278, 8.197, 8.728], [8.746, 2.552, 0.679], [0.703, 1.937, 10.587], [6.629, 5.008, 3.179], [4.789, 9.602, 4.531], [0.074, 10.313, 6.083], [9.783, 0.589, 2.012], [0.892, 9.677, 3.098], [1.498, 1.951, 6.472], [4.779, 1.162, 6.126], [6.421, 0.097, 8.941], [9.671, 5.8, 4.03], [0.132, 4.051, 1.41], [2.166, 10.374, 7.82], [1.023, 4.077, 4.851], [8.76, 6.415, 7.363], [2.558, 10.571, 5.232], [6.173, 7.207, 1.908], [6.919, 7.29, 4.457], [1.501, 5.688, 2.822], [8.86, 9.491, 3.748], [3.483, 8.769, 9.519], [5.558, 5.79, 6.884], [1.247, 6.769, 5.104], [5.43, 1.936, 0.051], [4.86, 3.596, 5.165]], "Si": [[1.481, 0.316, 6.423], [0.611, 5.563, 4.218], [7.979, 6.673, 8.766], [9.986, 9.62, 2.596], [5.531, 2.635, 6.238], [2.524, 8.76, 8.136], [7.664, 9.793, 8.288], [10.24, 3.079, 0.167], [3.557, 9.587, 0.348], [0.681, 3.379, 6.357], [8.345, 1.328, 1.678], [6.073, 0.496, 10.496], [5.977, 6.484, 3.38], [1.644, 4.748, 1.476], [4.095, 0.414, 4.832], [5.492, 4.933, 8.235]], "Sr": [[1.769, 1.382, 2.313], [3.348, 5.384, 5.91], [9.545, 8.134, 5.673], [3.208, 2.639, 9.749], [0.214, 10.034, 10.116], [8.672, 6.403, 1.757], [5.306, 3.047, 2.693], [8.724, 0.936, 5.221], [7.782, 4.886, 5.408], [5.675, 8.193, 6.375], [8.175, 2.484, 8.424], [4.249, 6.578, 0.378], [6.516, 9.45, 2.792]]}}, "run_times": ["a learned potential's quench at 7 K/ps in LAMMPS, 4 melts to a run, 4 runs (399 to 401 atoms): 3,551 to 4,432 s each on 4 vCPUs (AMD EPYC).", "a learned potential's quench of 6 small cells in LAMMPS (79 atoms): 444 s on 4 vCPUs (AMD EPYC).", "r²SCAN relaxation, 6 runs (79 to 82 atoms): 25 to 67 s each on 16 vCPUs (AMD EPYC, Intel Xeon).", "r²SCAN single point, 6 runs (79 to 82 atoms): 8 to 14 s each on 16 vCPUs (AMD EPYC, Intel Xeon).", "HSE06 single point, 6 runs (79 to 82 atoms): 13 to 21 s each on 16 vCPUs (AMD EPYC)."]}